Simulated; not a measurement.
{"formula": "SrLa3Al2", "space_group": "Pmc2_1", "property": "plasma frequency and Fermi velocity", "method": {"name": "r²SCAN", "program": "The DFT code and BoltzTraP2 26.3.1", "known_error": "In our tests on 28 metals, its plasma frequencies missed the measured ones by 13% in the median and were mostly too high, most of all in the magnets Fe and FeSn, at 1.7 and 2.6 times the measured."}, "notes": ["BoltzTraP2 interpolated the bands from 105 irreducible k-points. The sums over the Fermi surface are at 300 K, without spin–orbit coupling. The plasma frequency is Drude's, unscreened. All electrons are taken to have one mean free path λ, which isn't calculated. Correlations that make electrons heavier are left out."], "values": {"plasma_frequency_eV": 1.88, "rms_fermi_velocity_1e5_m_per_s": 2.2, "resistivity_times_mean_free_path_1e-16_ohm_m2": 32.0, "lowest_plasma_frequency_eV": 1.61, "highest_plasma_frequency_eV": 2.29, "resistivity_times_mean_free_path_along_best_axis_1e-16_ohm_m2": 21.3, "resistivity_times_mean_free_path_along_worst_axis_1e-16_ohm_m2": 43.5}, "structure": {"cell": {"a": 5.488, "b": 9.752, "c": 7.12}, "sites": [["Sr", "2a", 0, 0.0296, 0], ["La", "2a", 0, 0.3345, 0.2834], ["La", "2b", 0.5, 0.1715, 0.7261], ["La", "2b", 0.5, 0.4639, 0.0059], ["Al", "2a", 0, 0.341, 0.7668], ["Al", "2b", 0.5, 0.1622, 0.2454]], "relaxed_in": "r²SCAN", "starting_structure": "a guess, made by putting other elements into a known structure and scaling its cell"}, "ground_state": {"method": "r²SCAN", "program": "dft", "energy_above_hull_meV_per_atom": 63, "magnetic_order": "none"}, "notes_on_the_results": {"notes": ["The plasma frequency is 2.29 eV along c, 1.66 along b and 1.61 along a, with a root mean square of 1.88. On their own k-mesh, these sums have 0.89 states per eV and atom at the Fermi level.", "The resistivity times λ is 21.3 × 10⁻¹⁶ Ω m² along c, 42.3 along a and 43.5 along b, with a harmonic mean of 32.0."]}, "run_times": {"this_property": ["r²SCAN single point with band energies, 3 runs (12 atoms, 120 k-points): from 16 s (bands at 48 k-points) to 44 s (bands at 320 k-points) on 16 vCPUs (AMD EPYC), summing to 82 s.", "BoltzTraP2, band interpolation and Boltzmann transport, 2 runs (12 atoms, 8 bands): 3 s (48 irreducible k-points) and 3 s (105 irreducible k-points) on 4 vCPUs (AMD EPYC).", "Together these used 22 vCPU-minutes."]}}